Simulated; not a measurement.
{"series": "Wet etching by HF₂⁻, with 3 further water molecules: MH₂(OH)–M′H₃", "what_changes": "the elements M and M′", "about": "These values are gathered from the members' own records, and the series may have further members that aren't given here. A pair of members is compared in the methods that have both. The methods disagree on it if two put it in opposite orders, each by more than any stated margin, and it's otherwise too close to tell if one is within that margin. Signs are counted likewise. A percentage is null where the mean size is within the margin. Agreement between methods doesn't show that they're right.", "quantities": [{"quantity": "the free-energy barrier at 25 °C, in kJ/mol, as the largest rise from the separate reactants, their complex or an intermediate", "methods_and_checks": ["Each cluster is a free molecule, whose name gives the bond that breaks after a dash, or as atoms 1 and 2 of its SMILES, and one step's rate isn't a film's etch rate. The functionals' values are def2-TZVPD single points by PySCF 2.15.1, in SMD water unless another continuum is named, on B3LYP-D4's structures, which a learned potential proposed, and with B3LYP-D4's vibrations. Any CCSD(T) is Psi4 1.11's DLPNO, with MP2's correction to the basis limit and ωB97M-V's solvation. The separate reactants are the cluster alone, and the etchant with its waters, each at 1 mol/L but for water, which is pure. Every method's barrier is along the path whose top is the lowest found by ωB97M-V, though it may start from a minimum beside that path, and every method's highest free energy is on that same path, which needn't be the lowest by the other methods. These calculations missed their check against measurements. ωB97M-V's barriers are 13 kJ/mol (17%) off on average for molecules in water, and order 49 of 53 clearly different pairs rightly, but its differences are about as far off as the measured ones are large. Against films' etch rates it's 27 kJ/mol (30%) off for Si, Ge and their compounds, and 44 (54%) too low for metals' oxides. It orders only 24 of 35 clear pairs of films rightly, and wrongly makes nitride faster than silica in dilute HF, and Ge slower than Si in H₂O₂."], "members": [{"member": "SiH₂(OH)–SiH₃", "note": "Associative.", "ωB97M-V": 69.8, "PBE0-D3(BJ)": 70.0, "r²SCAN-D4": 62.4, "LC-ωPBE-D3(BJ)": 90.7, "CCSD(T)": 83.1, "ωB97M-V in C-PCM": 63.4}, {"member": "SiH₂(OH)–GeH₃", "note": "Associative.", "ωB97M-V": 60.0, "PBE0-D3(BJ)": 58.1, "r²SCAN-D4": 50.9, "LC-ωPBE-D3(BJ)": 78.4, "CCSD(T)": 72.1, "ωB97M-V in C-PCM": 55.9}, {"member": "GeH₂(OH)–SiH₃", "note": "Direct.", "ωB97M-V": 154.6, "PBE0-D3(BJ)": 149.6, "r²SCAN-D4": 144.4, "LC-ωPBE-D3(BJ)": 170.9, "CCSD(T)": 172.7, "ωB97M-V in C-PCM": 148.8}, {"member": "GeH₂(OH)–GeH₃", "note": "Direct. Its record lists a doubt.", "ωB97M-V": 132.1, "PBE0-D3(BJ)": 135.6, "r²SCAN-D4": 125.6, "LC-ωPBE-D3(BJ)": 155.1, "ωB97M-V in C-PCM": 127.7}, {"member": "SiH₂(OH)–SnH₃", "note": "Associative. Its record lists a doubt.", "ωB97M-V": 51.4, "PBE0-D3(BJ)": 57.5, "r²SCAN-D4": 53.1, "LC-ωPBE-D3(BJ)": 60.6, "CCSD(T)": 59.1, "ωB97M-V in C-PCM": 45.9}, {"member": "GeH₂(OH)–SnH₃", "note": "Direct.", "ωB97M-V": 115.3, "PBE0-D3(BJ)": 115.1, "r²SCAN-D4": 101.9, "LC-ωPBE-D3(BJ)": 131.0, "ωB97M-V in C-PCM": 103.0}], "agreement": {"margin": 4.0, "all methods": {"on_each_member's_sign": {"agree": 6, "disagree": 0}, "on_each_pair's_order": {"agree": 14, "disagree": 0, "too_close_to_tell": 1}}, "PBE0-D3(BJ) against ωB97M-V": {"on_each_member's_sign": {"agree": 6, "disagree": 0}, "on_each_pair's_order": {"agree": 14, "disagree": 0, "too_close_to_tell": 1}, "mean_difference": 0.45, "mean_absolute_difference_as_percent_of_the_mean_size": 2.9, "mean_absolute_difference_in_changes_between_members_as_percent_of_their_mean_size": 9.3}, "r²SCAN-D4 against ωB97M-V": {"on_each_member's_sign": {"agree": 6, "disagree": 0}, "on_each_pair's_order": {"agree": 14, "disagree": 0, "too_close_to_tell": 1}, "mean_difference": -7.48, "mean_absolute_difference_as_percent_of_the_mean_size": 8.3, "mean_absolute_difference_in_changes_between_members_as_percent_of_their_mean_size": 11.4}, "LC-ωPBE-D3(BJ) against ωB97M-V": {"on_each_member's_sign": {"agree": 6, "disagree": 0}, "on_each_pair's_order": {"agree": 15, "disagree": 0}, "mean_difference": 17.3, "mean_absolute_difference_as_percent_of_the_mean_size": 17.7, "mean_absolute_difference_in_changes_between_members_as_percent_of_their_mean_size": 11.1}, "ωB97M-V in C-PCM against ωB97M-V": {"on_each_member's_sign": {"agree": 6, "disagree": 0}, "on_each_pair's_order": {"agree": 15, "disagree": 0}, "mean_difference": -6.42, "mean_absolute_difference_as_percent_of_the_mean_size": 6.6, "mean_absolute_difference_in_changes_between_members_as_percent_of_their_mean_size": 6.1}, "CCSD(T) against ωB97M-V": {"on_each_member's_sign": {"agree": 4, "disagree": 0}, "on_each_pair's_order": {"agree": 6, "disagree": 0}, "mean_difference": 12.8, "mean_absolute_difference_as_percent_of_the_mean_size": 15.2, "mean_absolute_difference_in_changes_between_members_as_percent_of_their_mean_size": 10.1}}}, {"quantity": "the path's highest free energy above the separate reactants at 25 °C, in kJ/mol", "methods_and_checks": ["Each cluster is a free molecule, whose name gives the bond that breaks after a dash, or as atoms 1 and 2 of its SMILES, and one step's rate isn't a film's etch rate. The functionals' values are def2-TZVPD single points by PySCF 2.15.1, in SMD water unless another continuum is named, on B3LYP-D4's structures, which a learned potential proposed, and with B3LYP-D4's vibrations. Any CCSD(T) is Psi4 1.11's DLPNO, with MP2's correction to the basis limit and ωB97M-V's solvation. The separate reactants are the cluster alone, and the etchant with its waters, each at 1 mol/L but for water, which is pure. Every method's barrier is along the path whose top is the lowest found by ωB97M-V, though it may start from a minimum beside that path, and every method's highest free energy is on that same path, which needn't be the lowest by the other methods. These calculations missed their check against measurements. ωB97M-V's barriers are 13 kJ/mol (17%) off on average for molecules in water, and order 49 of 53 clearly different pairs rightly, but its differences are about as far off as the measured ones are large. Against films' etch rates it's 27 kJ/mol (30%) off for Si, Ge and their compounds, and 44 (54%) too low for metals' oxides. It orders only 24 of 35 clear pairs of films rightly, and wrongly makes nitride faster than silica in dilute HF, and Ge slower than Si in H₂O₂."], "members": [{"member": "SiH₂(OH)–SiH₃", "ωB97M-V": 69.8, "PBE0-D3(BJ)": 70.0, "r²SCAN-D4": 62.4, "LC-ωPBE-D3(BJ)": 90.7, "CCSD(T)": 83.1, "ωB97M-V in C-PCM": 63.4}, {"member": "SiH₂(OH)–GeH₃", "ωB97M-V": 60.0, "PBE0-D3(BJ)": 58.1, "r²SCAN-D4": 50.9, "LC-ωPBE-D3(BJ)": 78.4, "CCSD(T)": 72.1, "ωB97M-V in C-PCM": 55.9}, {"member": "GeH₂(OH)–SiH₃", "ωB97M-V": 154.6, "PBE0-D3(BJ)": 149.6, "r²SCAN-D4": 144.4, "LC-ωPBE-D3(BJ)": 170.9, "CCSD(T)": 172.7, "ωB97M-V in C-PCM": 148.8}, {"member": "GeH₂(OH)–GeH₃", "ωB97M-V": 132.1, "PBE0-D3(BJ)": 135.6, "r²SCAN-D4": 125.6, "LC-ωPBE-D3(BJ)": 155.1, "ωB97M-V in C-PCM": 127.7}, {"member": "SiH₂(OH)–SnH₃", "ωB97M-V": 51.4, "PBE0-D3(BJ)": 57.5, "r²SCAN-D4": 53.1, "LC-ωPBE-D3(BJ)": 60.6, "CCSD(T)": 59.1, "ωB97M-V in C-PCM": 45.9}, {"member": "GeH₂(OH)–SnH₃", "ωB97M-V": 115.3, "PBE0-D3(BJ)": 115.1, "r²SCAN-D4": 101.9, "LC-ωPBE-D3(BJ)": 131.0, "ωB97M-V in C-PCM": 103.0}], "agreement": {"margin": 4.0, "all methods": {"on_each_member's_sign": {"agree": 6, "disagree": 0}, "on_each_pair's_order": {"agree": 14, "disagree": 0, "too_close_to_tell": 1}}, "PBE0-D3(BJ) against ωB97M-V": {"on_each_member's_sign": {"agree": 6, "disagree": 0}, "on_each_pair's_order": {"agree": 14, "disagree": 0, "too_close_to_tell": 1}, "mean_difference": 0.45, "mean_absolute_difference_as_percent_of_the_mean_size": 2.9, "mean_absolute_difference_in_changes_between_members_as_percent_of_their_mean_size": 9.3}, "r²SCAN-D4 against ωB97M-V": {"on_each_member's_sign": {"agree": 6, "disagree": 0}, "on_each_pair's_order": {"agree": 14, "disagree": 0, "too_close_to_tell": 1}, "mean_difference": -7.48, "mean_absolute_difference_as_percent_of_the_mean_size": 8.3, "mean_absolute_difference_in_changes_between_members_as_percent_of_their_mean_size": 11.4}, "LC-ωPBE-D3(BJ) against ωB97M-V": {"on_each_member's_sign": {"agree": 6, "disagree": 0}, "on_each_pair's_order": {"agree": 15, "disagree": 0}, "mean_difference": 17.3, "mean_absolute_difference_as_percent_of_the_mean_size": 17.7, "mean_absolute_difference_in_changes_between_members_as_percent_of_their_mean_size": 11.1}, "ωB97M-V in C-PCM against ωB97M-V": {"on_each_member's_sign": {"agree": 6, "disagree": 0}, "on_each_pair's_order": {"agree": 15, "disagree": 0}, "mean_difference": -6.42, "mean_absolute_difference_as_percent_of_the_mean_size": 6.6, "mean_absolute_difference_in_changes_between_members_as_percent_of_their_mean_size": 6.1}, "CCSD(T) against ωB97M-V": {"on_each_member's_sign": {"agree": 4, "disagree": 0}, "on_each_pair's_order": {"agree": 6, "disagree": 0}, "mean_difference": 12.8, "mean_absolute_difference_as_percent_of_the_mean_size": 15.2, "mean_absolute_difference_in_changes_between_members_as_percent_of_their_mean_size": 10.1}}}]}